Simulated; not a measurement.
{"material": "F-43m ZnSe(110) on I-4 ZnIn₂Se₄(100)", "family": "junctions of semiconductors and insulators", "design": {"substrate": "ZnIn2Se4", "film": "ZnSe", "fit": 1}, "method": "One abrupt interface between two stoichiometric slabs in vacuum, at 0 K, with the film strained to the substrate. Indices are on the axes of each space group's standard setting. Each crystal was relaxed beforehand in r²SCAN+rVV10 in VASP. The learned potential PET-MAD ranked its faces and endings, and with D3 chose the arrangement, and but for magnetic metals and some other magnets set the film's thinning and inner displacements and each slab's far face, which DFT holds as they are. r²SCAN+rVV10 in our DFT code (PAW, 480 eV, dipole correction) relaxed up to 6 Å on each side of the interface, and the same atoms of each slab alone, for up to three pairs of endings. The values are those of the pair with the highest work of separation less the cost of its two cuts, which is the potential's less what the bare slabs gain in DFT. Band edges are those of the unstrained bulk crystals in HSE06, plus any spin–orbit shift from r²SCAN in VASP, lined up by the atoms' potentials in each slab's middle, and followed to the interface along any field there.", "check_against_measurements": {"summary": "The valence offsets were compared with published measurements on 103 pairs, whatever face was measured, and the conduction offsets on 40, many of them derived from measured gaps. They were 0.91 and 0.93 eV off (root mean square). Half of the valence offsets were within 0.38 eV, but 19 missed by over 1 eV, and the worst by 3.9 eV. Sorted afterwards, those with a face that is said to be made neutral by a partly filled plane, or with a warning of a field, did no better than predicting no change, and those with a gap of over 6 eV were about 1.2 eV off. The work and the dipole are unchecked. About a fifth of the library was added after this comparison: most of its magnets, ordered alloys and semimetals, every crystal of over 24 atoms, and those with Pr, Nd or a noble gas.", "properties": {"valence offset": {"bar": "missed, with a mean error in a change of 0.92 eV, against a bar of 0.35 and 1.76 for predicting no change", "least_change_taken_as_resolved": "0.95 eV"}, "conduction offset": {"bar": "missed, with a mean error in a change of 0.70 eV, against a bar of 0.35 and 1.42 for predicting no change", "least_change_taken_as_resolved": "0.95 eV"}}}, "known_limit": "Our DFT code often warns that a k-mesh, which is shifted off Γ, lacks the crystal's symmetry. For 107 bulk crystals with that warning, the HSE06 gaps were within 0.1 eV of VASP's. Its effect on the slabs is untested.", "warnings": ["Nothing tests how far the two crystals would react in time, or whether this interface could be grown. Other faces, endings or oxygen contents can give very different values."], "caution": "Some of these results are doubtful; see the notes after them.", "substrate": {"formula": "ZnIn2Se4", "space_group": "I-4", "lattice_lengths_A": [5.704, 5.704, 11.548], "face": "(100)", "cells_in_the_ending": 1, "outer_planes_before_relaxing": "Se₂, ZnIn₂ at 1.6 Å, Se₃ at 3.0 Å (the cut goes through a plane of Se₃, and leaves it partly filled, with Se₂)", "on_the_relaxed_bare_face": "each element's outermost atom lies at a depth of 0.0 Å for Se, 1.3 Å for In and 2.0 Å for Zn", "hse06_gap_eV": 1.82, "r2scan_rvv10_gap_without_spin_orbit_coupling_eV": 1.47, "spin_orbit_coupling_included": true, "bare_ionisation_energy_eV": 6.76, "bare_electron_affinity_eV": 4.95}, "film": {"formula": "ZnSe", "space_group": "F-43m", "lattice_lengths_A": [5.645, 5.645, 5.645], "face": "(110)", "cells_in_the_ending": 1, "outer_planes_before_relaxing": "ZnSe, ZnSe at 2.0 Å", "on_the_relaxed_bare_face": "each element's outermost atom lies at a depth of 0.0 Å for Se and 0.7 Å for Zn", "note": "The lattice lengths are the unstrained crystal's, and the bare levels the strained film's.", "hse06_gap_eV": 2.34, "r2scan_rvv10_gap_without_spin_orbit_coupling_eV": 1.87, "spin_orbit_coupling_included": true, "bare_ionisation_energy_eV": 6.17, "bare_electron_affinity_eV": 3.82}, "fit": "3 cells of ZnSe(110) on 1 of ZnIn₂Se₄(100), with [001] along [010], in 65.9 Å² and 116 atoms; the film is strained by +1.1% and −3.6% in the plane and +0.5% along its normal", "values": {"valence_offset_eV": 0.09, "conduction_offset_eV": 0.62, "work_of_separation_J_per_m2": 0.26, "shortest_distance_across_A": 2.41, "interface_dipole_eV": -0.51, "alignment": "between types I and II, as the two valence edges are nearly level"}, "standard_errors": {}, "definitions": {"valence_offset_eV": "The film's valence edge less the substrate's.", "conduction_offset_eV": "The film's conduction edge less the substrate's.", "work_of_separation_J_per_m2": "The energy to part the interface into two relaxed slabs, with the film still strained.", "shortest_distance_across_A": "The shortest distance between an atom of the substrate and one of the film.", "interface_dipole_eV": "How far joining raises the film's levels against the substrate's, from where a common vacuum level puts them."}, "search": ["the learned potential PET-MAD, with D3's dispersion, relaxed 32 placings, and has a work of separation of 0.28 J/m² for this one", "ZnIn₂Se₄ ends, before relaxing and in one cell of its face, in Se₂, ZnIn₂ at 1.6 Å, Se₃ at 3.0 Å (the cut goes through a plane of Se₃, and leaves it partly filled, with Se₂)", "ZnSe ends, before relaxing and in one cell of its face, in ZnSe, ZnSe at 2.0 Å"], "other_endings": [], "bonding": "shortest distance across 2.41 Å (Zn–Se, the film's atom first); contacts within 1.17 times their covalent radii and 0.7 Å of both atoms' shortest: Zn–Se 3.0 per nm² at 2.41–2.52 Å, Se–In 1.5 per nm² at 2.73 Å", "structure": {"cell_A": [[5.704, 0.0, 0.0], [0.0, 11.548, 0.0], [0.0, 0.0, 56.0]], "symbols": "Se Se Zn In In Se Se Se Se Zn In In Se Se Se Se Zn In In Se Se Se Se Zn In In Se Se Se Se Zn In In Se Se Se Se Zn In In Se Se Se Se Zn In In Se Se Se Se Zn In In Se Se Zn Se Zn Se Zn Se Zn Se Zn Se Zn Se Zn Se Zn Se Zn Se Zn Se Zn Se Zn Se Zn Se Zn Se Zn Se Zn Se Zn Se Zn Se Zn Se Zn Se Zn Se Zn Se Zn Se Zn Se Zn Se Zn Se Zn Se Zn Se Zn Se Zn Se", "substrate_atoms": 56, "positions_from_the_learned_potential_A": [[4.33, 10.2, 6.59], [1.54, 7.04, 6.64], [2.51, 6.18, 8.55], [3.22, 11.06, 8.64], [0.02, 8.53, 7.96], [1.35, 4.26, 9.52], [4.47, 1.53, 9.64], [4.18, 7.36, 9.79], [1.33, 9.95, 9.89], [0.01, 0.02, 11.18], [5.69, 5.77, 11.16], [2.84, 2.9, 11.16], [4.2, 10.03, 12.39], [1.62, 7.29, 12.51], [1.23, 1.52, 12.66], [4.35, 4.26, 12.78], [2.85, 5.77, 14.01], [2.85, 0.0, 14.01], [5.7, 8.66, 14.01], [1.35, 4.26, 15.24], [4.48, 1.52, 15.36], [4.08, 7.29, 15.51], [1.5, 10.03, 15.64], [5.7, 0.0, 16.86], [5.7, 5.77, 16.86], [2.85, 2.89, 16.86], [4.2, 10.03, 18.09], [1.62, 7.29, 18.21], [1.23, 1.52, 18.37], [4.35, 4.26, 18.49], [2.85, 5.77, 19.72], [2.85, 0.0, 19.72], [5.7, 8.66, 19.72], [1.35, 4.26, 20.95], [4.48, 1.52, 21.07], [4.08, 7.29, 21.22], [1.5, 10.03, 21.34], [5.7, 0.0, 22.57], [5.7, 5.77, 22.57], [2.85, 2.89, 22.57], [4.2, 10.03, 23.8], [1.62, 7.29, 23.92], [1.29, 1.49, 24.09], [4.27, 4.32, 24.21], [2.76, 5.81, 25.52], [2.92, 11.52, 25.47], [5.67, 8.62, 25.38], [1.09, 4.35, 26.69], [4.62, 1.64, 26.62], [4.07, 7.37, 26.98], [1.47, 9.94, 27.01], [0.36, 0.3, 28.03], [5.54, 5.83, 28.52], [2.86, 2.97, 28.11], [2.38, 0.77, 29.26], [3.23, 5.05, 29.52], [4.05, 2.96, 48.74], [2.87, 4.89, 49.41], [1.63, 1.04, 47.32], [0.16, 2.96, 47.2], [4.45, 2.96, 45.2], [2.98, 1.03, 45.25], [1.61, 1.03, 43.23], [0.15, 2.95, 43.23], [4.46, 2.95, 41.22], [3.0, 1.03, 41.22], [1.61, 1.03, 39.22], [0.15, 2.95, 39.22], [4.46, 2.95, 37.21], [3.0, 1.03, 37.21], [1.61, 1.03, 35.23], [0.14, 2.95, 35.22], [4.51, 2.96, 33.17], [2.96, 1.07, 33.23], [1.34, 1.07, 31.41], [0.02, 3.02, 31.11], [4.05, 6.81, 48.74], [2.87, 8.74, 49.41], [1.63, 4.89, 47.32], [0.16, 6.81, 47.2], [4.45, 6.81, 45.2], [2.98, 4.88, 45.25], [1.61, 4.88, 43.23], [0.15, 6.8, 43.23], [4.46, 6.8, 41.22], [3.0, 4.88, 41.22], [1.61, 4.88, 39.22], [0.15, 6.8, 39.22], [4.46, 6.8, 37.21], [3.0, 4.88, 37.21], [1.56, 4.9, 35.26], [0.11, 6.83, 35.14], [4.48, 6.78, 33.04], [3.05, 4.88, 33.36], [1.67, 4.7, 31.45], [0.34, 6.78, 31.05], [4.05, 10.66, 48.74], [2.87, 1.04, 49.41], [1.63, 8.74, 47.32], [0.16, 10.66, 47.2], [4.45, 10.66, 45.2], [2.98, 8.73, 45.25], [1.61, 8.73, 43.23], [0.15, 10.65, 43.23], [4.46, 10.65, 41.22], [3.0, 8.73, 41.22], [1.61, 8.73, 39.22], [0.15, 10.65, 39.22], [4.46, 10.65, 37.21], [3.0, 8.73, 37.21], [1.61, 8.73, 35.22], [0.13, 10.65, 35.18], [4.42, 10.7, 33.16], [3.01, 8.72, 33.19], [1.28, 8.92, 31.57], [5.58, 10.68, 31.05]], "relaxed_positions_A": [[4.33, 10.2, 6.59], [1.54, 7.04, 6.64], [2.51, 6.18, 8.55], [3.22, 11.06, 8.64], [0.02, 8.53, 7.96], [1.35, 4.26, 9.52], [4.47, 1.53, 9.64], [4.18, 7.36, 9.79], [1.33, 9.95, 9.89], [0.01, 0.02, 11.18], [5.69, 5.77, 11.16], [2.84, 2.9, 11.16], [4.2, 10.03, 12.39], [1.62, 7.29, 12.51], [1.23, 1.52, 12.66], [4.35, 4.26, 12.78], [2.85, 5.77, 14.01], [2.85, 0.0, 14.01], [5.7, 8.66, 14.01], [1.35, 4.26, 15.24], [4.48, 1.52, 15.36], [4.08, 7.29, 15.51], [1.5, 10.03, 15.64], [5.7, 0.0, 16.86], [5.7, 5.77, 16.86], [2.85, 2.89, 16.86], [4.2, 10.03, 18.09], [1.62, 7.29, 18.21], [1.23, 1.52, 18.37], [4.35, 4.26, 18.49], [2.85, 5.77, 19.72], [2.85, 0.0, 19.72], [5.7, 8.66, 19.72], [1.35, 4.26, 20.95], [4.48, 1.52, 21.07], [4.08, 7.29, 21.22], [1.5, 10.03, 21.34], [5.7, 0.0, 22.57], [5.7, 5.77, 22.57], [2.85, 2.89, 22.57], [4.2, 10.03, 23.8], [1.62, 7.29, 23.92], [1.29, 1.48, 24.09], [4.27, 4.32, 24.21], [2.75, 5.81, 25.53], [2.93, 11.52, 25.48], [5.67, 8.62, 25.38], [1.08, 4.35, 26.69], [4.61, 1.65, 26.61], [4.07, 7.37, 26.98], [1.47, 9.95, 27.01], [0.35, 0.33, 28.04], [5.55, 5.82, 28.53], [2.85, 2.98, 28.12], [2.38, 0.77, 29.26], [3.23, 5.06, 29.53], [4.06, 2.97, 48.75], [2.88, 4.89, 49.41], [1.64, 1.05, 47.33], [0.16, 2.97, 47.21], [4.46, 2.97, 45.21], [2.98, 1.04, 45.26], [1.62, 1.04, 43.23], [0.15, 2.96, 43.23], [4.47, 2.96, 41.23], [3.0, 1.04, 41.23], [1.62, 1.04, 39.22], [0.15, 2.96, 39.22], [4.47, 2.96, 37.22], [3.0, 1.04, 37.22], [1.61, 1.03, 35.23], [0.15, 2.95, 35.22], [4.51, 2.95, 33.17], [2.96, 1.06, 33.23], [1.34, 1.06, 31.42], [0.02, 3.01, 31.11], [4.06, 6.82, 48.75], [2.88, 8.74, 49.41], [1.64, 4.89, 47.33], [0.16, 6.82, 47.21], [4.46, 6.82, 45.21], [2.98, 4.89, 45.26], [1.62, 4.89, 43.23], [0.15, 6.81, 43.23], [4.47, 6.81, 41.23], [3.0, 4.89, 41.23], [1.62, 4.89, 39.22], [0.15, 6.81, 39.22], [4.47, 6.81, 37.22], [3.0, 4.89, 37.22], [1.56, 4.91, 35.27], [0.11, 6.83, 35.14], [4.49, 6.78, 33.03], [3.06, 4.88, 33.37], [1.66, 4.69, 31.46], [0.36, 6.78, 31.04], [4.06, 10.67, 48.75], [2.88, 1.04, 49.41], [1.64, 8.74, 47.33], [0.16, 10.67, 47.21], [4.46, 10.67, 45.21], [2.98, 8.74, 45.26], [1.62, 8.74, 43.23], [0.15, 10.66, 43.23], [4.47, 10.66, 41.23], [3.0, 8.74, 41.23], [1.62, 8.74, 39.22], [0.15, 10.66, 39.22], [4.47, 10.66, 37.22], [3.0, 8.74, 37.22], [1.61, 8.73, 35.22], [0.14, 10.65, 35.19], [4.44, 10.71, 33.17], [3.02, 8.72, 33.2], [1.3, 8.92, 31.58], [5.58, 10.68, 31.04]], "largest_force_eV_per_A": 0.014}, "notes_on_the_results": {"warnings": ["ZnIn₂Se₄'s bare levels, and so the dipole, are those of its partly filled plane, and may be far from a real surface's. So may the line-up, where the crystals hardly bond.", "The joined cell has rearranged, moving an atom of Se in ZnIn₂Se₄ by 1.5 Å, and another search could end elsewhere."]}, "run_times": ["structure search with the learned potential PET-MAD and D3 (116 atoms): 221 s on 16 vCPUs (AMD EPYC).", "r²SCAN+rVV10 potentials and edges of a bulk crystal in our DFT code, 2 runs (2 to 7 atoms): 5 to 6 s each on 16 vCPUs (AMD EPYC, Intel Xeon).", "HSE06 band edges of a bulk crystal in our DFT code, 2 runs (2 to 7 atoms): 6 to 12 s each on 16 vCPUs (AMD EPYC).", "r²SCAN+rVV10 relaxation of a slab in our DFT code, 3 runs (56 to 116 atoms): 43 to 310 s each on 16 vCPUs (AMD EPYC, Intel Xeon).", "r²SCAN+rVV10 single point of a slab in our DFT code, 3 runs (56 to 116 atoms): 44 to 171 s each on 16 vCPUs (AMD EPYC, Intel Xeon)."]}